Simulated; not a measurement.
{"reaction": "MoH2Cp2 + Si(OH)(CH3)(OSiH3)2 → MoH(OSi(CH3)(OSiH3)2)Cp2 + H2", "site": "Si(OH)(CH3)(OSiH3)2 stands for a silanol beside a methyl. The surface is a low-k SiOCH.", "what": "Exchange. It breaks Mo–H and H–O, and makes Mo–O and H–H.", "abbreviations": {"Cp": "cyclopentadienyl, C5H5"}, "about": "In area-selective deposition, unwanted growth often starts at a few sites or flaws of the surface that should stay bare. This is one first reaction at such a site, of a precursor, a fragment of one, an inhibitor, a co-reactant or a by-product. The second reactant is a small molecule that stands for one site of a surface, and its other groups only cap the bonds that would go on into the solid. It's free in the gas, so it lacks the solid's stiffness, crowding and neighbouring sites, and a cap that bends round and binds can set a value or a trend. Each molecule is taken as a monomer, though some dimerise, as many of Al's do. The entropies and rates are those of two free molecules, so they don't give a chance of sticking to a surface. The reaction was listed by rule, so the same pair may react faster in another way, and its molecules may never have been made. A complex may be held by a cap, and needn't be the lowest. Formulas show which atoms were joined at the start, and no multiple bonds.", "method": {"program": "PySCF 2.15.1, in Gaussian basis sets with density fitting. Elements beyond Kr have scalar-relativistic core potentials, and lighter ones no relativity.", "search": "The learned potential OrbMol-v2 searched each molecule's shapes, conformers and spins. It sought the path from random guesses with the bonds half made, and by drawing the free molecules together, and followed each saddle down on both sides. Isomers of one complex are taken to interconvert freely.", "structures": "The lowest few forms of each molecule and the lowest path's saddles were relaxed in ωB97X-D3(BJ), in def2-TZVP with def2-SVP on C and H. So were that path's intermediates, and the reactants' complex and the deepest one where the potential binds them by over 34 kJ/mol, in one whole spin. That functional also gave the harmonic vibrations (by finite differences), the dipoles, the Mayer bond orders and the Hirshfeld charges, whose free atoms are spherical, spin-restricted Hartree–Fock ones.", "energies": "Single points on those structures in def2-TZVPD, with no counterpoise correction. ωB97M-V is the main method, and each molecule has the spin that is lowest in it. Open shells are unrestricted, and so is a singlet saddle, pair's complex or molecule with a partly filled d shell, where ωB97X-D3(BJ) finds that lower. Those states were tested for stability only in that functional, from which the others start. The d⁰ molecules of Cr, Ru and Os were tested too, unless a doubt says otherwise, but are taken as open shells only where all four functionals prefer that by 8 kJ/mol or more, since exact exchange favours it. Other singlet molecules are restricted and untested. r²SCAN has no exact exchange, and usually puts barriers too low. Spin–orbit coupling is left out, but for the levels of free O, OH and halogen atoms, which are from separate first-order PBE0 runs in our DFT code.", "thermal_terms": "Ideal gases at 1 bar, of rigid rotors with unscaled harmonic vibrations, each in one conformer. The entropy of modes under about 100 cm⁻¹ is damped by Grimme's formula. All the methods share these terms.", "rates": "Transition-state theory from the free reactants over each saddle, with Eckart's tunnelling. That is in series with their meeting, as hard spheres 5 Å across, and with the products' parting, by detailed balance with such a meeting (or for a single product, with its falling apart at kT/h). They're forward rates, in the limit of high pressure, with any complex in a steady state. An error of 10 kJ/mol changes one eightfold at 300 °C. The shared entropies' error can be tenfold too, and isn't in the spread."}, "known_errors": ["Against measurements on small molecules, ωB97M-V missed three of our five marks. Its reaction enthalpies are off by 7 kJ/mol on average (8%) in 27 cases with no transition metal, which passed, and by 20 (24%) in 14 with one, which missed. Its 16 rates of abstraction are off threefold on average, which passed. Its 12 other rates are off twentyfold, and their changes between like cases by 106%, which missed. The worst are its only two of transition metals: Ti(NMe2)4 with NH3 is ten million times too slow, for no known reason, and Fe(CO)4 with H2, which changes spin, 20,000 times too fast. Its 20 activation energies are off by 7 kJ/mol (42%), which missed. In that order CCSD(T), which lacks that Ti case, is off by 6%, 16%, elevenfold, eightfold and 21%. Four more cases have no calculated rate. Nearly all the rates are of silanes and germanes, and none is of Mo, W, Ru, Rh or Ir, nor of an exchange between centres, a silylation, an addition to an oxo or a transfer of O.", "In 47 random cases with a rate, most of them small, a separate search from other random starts gave one over ten times higher in 1 (2%), by 300,000 times, and over ten times lower in 2.", "DFT refines only the potential's lowest saddle for a stage, unless that fails. ", "No site's model was checked against a measurement on a surface. So a small difference between two sites may be chance."], "molecules": {"MoH2Cp2": {"spin": "singlet", "reacting_bonds": ["Mo–H 1.67 Å, order 0.84"], "charges_e": ["Mo +0.35"], "dipole_D": 1.38, "symmetry_number": 2}, "Si(OH)(CH3)(OSiH3)2": {"spin": "singlet", "reacting_bonds": ["H–O 0.96 Å, order 0.93"], "dipole_D": 0.54, "symmetry_number": 1}, "MoH(OSi(CH3)(OSiH3)2)Cp2": {"spin": "singlet", "reacting_bonds": ["Mo–O 2.07 Å, order 0.62"], "charges_e": ["Mo +0.51"], "dipole_D": 4.2, "symmetry_number": 1}, "H2": {"spin": "singlet", "reacting_bonds": ["H–H 0.76 Å, order 1.00"], "dipole_D": 0.0, "symmetry_number": 2}}, "reaction_enthalpy_at_298_K_kJ_mol": {"ωB97M-V": -8.4, "PW6B95-D3(BJ)": -17.3, "PBE0-D3(BJ)": -0.9, "r²SCAN-D4": -14.9, "range": "16.4 kJ/mol, 158% of their mean size", "signs": "too near zero to tell"}, "of_which_zero_point_kJ_mol": -13.5, "reaction_entropy_at_298_K_J_mol_K": -93.6, "ωB97M-V_reaction_free_energy_at_1_bar_kJ_mol": {"100 °C": 26.8, "200 °C": 36.0, "300 °C": 45.0, "400 °C": 53.9}, "paths": [{"whole_spin": "singlet", "tries": 200, "path": "The lowest found. A lower one may exist.", "stages": [{"saddle_between": "the reactants' complex and the products' complex, by descents on the potential, whose saddle is like this one", "imaginary_mode_cm-1": "622i", "enthalpy_over_the_free_reactants_at_298_K_kJ_mol": {"ωB97M-V": 161.5, "PW6B95-D3(BJ)": 152.3, "PBE0-D3(BJ)": 164.1, "r²SCAN-D4": 153.4, "range": "11.8 kJ/mol, 7% of their mean size", "signs": "agree"}, "of_which_zero_point_kJ_mol": -6.2, "entropy_at_298_K_J_mol_K": -199.7, "parting": ["Mo–H 2.33 Å, order 0.24", "H–O 1.73 Å, order 0.03"], "forming": ["Mo–O 2.73 Å, order 0.17", "H–H 0.80 Å, order 0.76"], "other_bonds_between_the_two": ["Mo–H 2.36 Å, order 0.19"], "charge_on_the_first_reactants_atoms_e": 0.59, "structure_Å": "Mo 0.00 0.00 0.00; C -1.70 -1.58 -0.27; H -2.65 -1.26 -0.69; C -1.32 -1.52 1.09; H -1.97 -1.27 1.93; C 0.07 -1.87 1.19; H 0.64 -1.98 2.11; C 0.51 -2.16 -0.15; H 1.50 -2.53 -0.42; C -0.58 -1.96 -1.05; H -0.58 -2.08 -2.13; C 2.17 0.14 -0.47; H 2.80 -0.72 -0.66; C 1.92 0.73 0.82; H 2.34 0.40 1.78; C 1.13 1.90 0.60; H 0.78 2.59 1.37; C 0.89 2.01 -0.79; H 0.22 2.73 -1.26; C 1.51 0.93 -1.47; H 1.46 0.74 -2.53; H -1.84 1.40 0.25; H -0.51 0.57 1.45; C -1.40 2.77 -4.20; H -2.32 3.27 -3.86; H -0.54 3.31 -3.78; H -1.35 2.86 -5.30; Si -1.40 0.98 -3.68; O -1.54 0.70 -2.13; H -1.89 1.30 -0.54; O 0.02 0.36 -4.32; Si 0.50 -1.14 -4.72; H -0.58 -2.15 -4.55; H 0.99 -1.18 -6.12; H 1.63 -1.55 -3.83; O -2.60 0.20 -4.53; Si -3.70 -0.79 -3.82; H -3.06 -1.95 -3.15; H -4.55 -0.09 -2.82; H -4.59 -1.32 -4.89"}], "lowest_complexes_found": [{"what": "the reactants' complex", "enthalpy_over_the_free_reactants_at_298_K_kJ_mol": {"ωB97M-V": -50.1, "PW6B95-D3(BJ)": -53.9, "PBE0-D3(BJ)": -50.3, "r²SCAN-D4": -45.4, "range": "8.5 kJ/mol, 17% of their mean size", "signs": "agree"}, "entropy_at_298_K_J_mol_K": -195.2, "parting": ["Mo–H 1.68 Å, order 0.83", "H–O 0.97 Å, order 0.85"], "forming": ["Mo–O 3.77 Å, order 0.00", "H–H 1.84 Å, order 0.05"], "charge_on_the_first_reactants_atoms_e": 0.12}]}], "rates": {"°C": [100, 200, 300, 400], "log10_rate_constant_cm3_per_molecule_and_s": {"ωB97M-V": [-39.4, -34.6, -31.4, -29.1], "PW6B95-D3(BJ)": [-38.1, -33.6, -30.6, -28.4], "PBE0-D3(BJ)": [-39.8, -34.9, -31.6, -29.3], "r²SCAN-D4": [-38.3, -33.7, -30.7, -28.5], "range": [1.7, 1.3, 1.0, 0.9]}, "ωB97M-V_log10_chance_per_collision": [-29.8, -25.0, -21.8, -19.6], "ωB97M-V_limited_at_300_°C_by": "a saddle", "ωB97M-V_tunnelling_factor_at_the_highest_saddle": [1.3, 1.2, 1.1, 1.1]}, "run_times": ["search over shapes, conformers and spins, with the learned potential OrbMol-v2, 3 runs (2 to 23 atoms): 12 to 127 s each on 4 vCPUs (AMD EPYC, Intel Xeon).", "ωB97X-D3(BJ) relaxations and vibrations, and single points in four functionals, in PySCF, 2 runs (17 to 23 atoms): 1,464 to 2,501 s each on 8 vCPUs (AMD EPYC).", "search over shapes, conformers and spins, with the learned potential OrbMol-v2 (38 atoms): 943 s on 16 vCPUs (AMD EPYC).", "ωB97X-D3(BJ) relaxations and vibrations, and single points in four functionals, in PySCF (38 atoms): 11,718 s on 32 vCPUs (AMD EPYC).", "ωB97X-D3(BJ) relaxations and vibrations, and single points in four functionals, in PySCF (2 atoms): 8 s on 4 vCPUs (AMD EPYC).", "search for a reaction's path, with the learned potential OrbMol-v2, 2 runs (40 atoms): 3,485 to 3,973 s each on 16 vCPUs (AMD EPYC).", "ωB97X-D3(BJ) saddle search and vibrations, and single points in four functionals, in PySCF (40 atoms): 8,196 s on 32 vCPUs (AMD EPYC).", "ωB97X-D3(BJ) relaxation of a complex, its vibrations, and single points in four functionals, in PySCF (40 atoms): 12,508 s on 32 vCPUs (Intel Xeon)."]}